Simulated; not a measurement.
{"material": "F-43m AlAs(110) on R3m MoS₂(0001)", "family": "junctions of semiconductors and insulators", "design": {"substrate": "MoS2 R3m", "film": "AlAs", "fit": 1}, "method": "One abrupt interface between two stoichiometric slabs in vacuum, at 0 K, with the film strained to the substrate. Indices are on the axes of each space group's standard setting. Each crystal was relaxed beforehand in r²SCAN+rVV10 in VASP. The learned potential PET-MAD ranked its faces and endings, and with D3 chose the arrangement, and but for magnetic metals and some other magnets set the film's thinning and inner displacements and each slab's far face, which DFT holds as they are. r²SCAN+rVV10 in our DFT code (PAW, 480 eV, dipole correction) relaxed up to 6 Å on each side of the interface, and the same atoms of each slab alone, for up to three pairs of endings. The values are those of the pair with the highest work of separation less the cost of its two cuts, which is the potential's less what the bare slabs gain in DFT. Band edges are those of the unstrained bulk crystals in HSE06, plus any spin–orbit shift from r²SCAN in VASP, lined up by the atoms' potentials in each slab's middle, and followed to the interface along any field there.", "check_against_measurements": {"summary": "The valence offsets were compared with published measurements on 103 pairs, whatever face was measured, and the conduction offsets on 40, many of them derived from measured gaps. They were 0.91 and 0.93 eV off (root mean square). Half of the valence offsets were within 0.38 eV, but 19 missed by over 1 eV, and the worst by 3.9 eV. Sorted afterwards, those with a face that is said to be made neutral by a partly filled plane, or with a warning of a field, did no better than predicting no change, and those with a gap of over 6 eV were about 1.2 eV off. The work and the dipole are unchecked. About a fifth of the library was added after this comparison: most of its magnets, ordered alloys and semimetals, every crystal of over 24 atoms, and those with Pr, Nd or a noble gas.", "properties": {"valence offset": {"bar": "missed, with a mean error in a change of 0.92 eV, against a bar of 0.35 and 1.76 for predicting no change", "least_change_taken_as_resolved": "0.95 eV"}, "conduction offset": {"bar": "missed, with a mean error in a change of 0.70 eV, against a bar of 0.35 and 1.42 for predicting no change", "least_change_taken_as_resolved": "0.95 eV"}}}, "known_limit": "Our DFT code often warns that a k-mesh, which is shifted off Γ, lacks the crystal's symmetry. For 107 bulk crystals with that warning, the HSE06 gaps were within 0.1 eV of VASP's. Its effect on the slabs is untested.", "warnings": ["Nothing tests how far the two crystals would react in time, or whether this interface could be grown. Other faces, endings or oxygen contents can give very different values."], "substrate": {"formula": "MoS2", "space_group": "R3m", "lattice_lengths_A": [3.178, 3.178, 18.608], "face": "(0001)", "cells_in_the_ending": 1, "outer_planes_before_relaxing": "S, Mo at 1.6 Å", "on_the_relaxed_bare_face": "each element's outermost atom lies at a depth of 0.0 Å for S and 1.6 Å for Mo", "hse06_gap_eV": 1.41, "r2scan_rvv10_gap_without_spin_orbit_coupling_eV": 1.02, "spin_orbit_coupling_included": true, "bare_ionisation_energy_eV": 5.74, "bare_electron_affinity_eV": 4.33}, "film": {"formula": "AlAs", "space_group": "F-43m", "lattice_lengths_A": [5.667, 5.667, 5.667], "face": "(110)", "cells_in_the_ending": 1, "outer_planes_before_relaxing": "AlAs, AlAs at 2.0 Å", "on_the_relaxed_bare_face": "each element's outermost atom lies at a depth of 0.0 Å for As and 0.7 Å for Al", "note": "The lattice lengths are the unstrained crystal's, and the bare levels the strained film's.", "hse06_gap_eV": 1.98, "r2scan_rvv10_gap_without_spin_orbit_coupling_eV": 1.76, "spin_orbit_coupling_included": true, "bare_ionisation_energy_eV": 5.67, "bare_electron_affinity_eV": 3.69}, "fit": "4 cells of AlAs(110) on 10 of MoS₂(0001), with [001] along [10-10], in 87.4 Å² and 192 atoms; the film is strained by −0.9% and −2.9% in the plane and +1.4% along its normal", "values": {"valence_offset_eV": -0.05, "conduction_offset_eV": 0.52, "work_of_separation_J_per_m2": 0.25, "shortest_distance_across_A": 3.45, "interface_dipole_eV": -0.11, "alignment": "between types I and II, as the two valence edges are nearly level"}, "standard_errors": {}, "definitions": {"valence_offset_eV": "The film's valence edge less the substrate's.", "conduction_offset_eV": "The film's conduction edge less the substrate's.", "work_of_separation_J_per_m2": "The energy to part the interface into two relaxed slabs, with the film still strained.", "shortest_distance_across_A": "The shortest distance between an atom of the substrate and one of the film.", "interface_dipole_eV": "How far joining raises the film's levels against the substrate's, from where a common vacuum level puts them."}, "search": ["the learned potential PET-MAD, with D3's dispersion, relaxed 32 placings, and has a work of separation of 0.26 J/m² for this one", "MoS₂ ends, before relaxing and in one cell of its face, in S, Mo at 1.6 Å", "AlAs ends, before relaxing and in one cell of its face, in AlAs, AlAs at 2.0 Å"], "other_endings": [], "bonding": "shortest distance across 3.45 Å (As–S, the film's atom first); contacts within 1.17 times their covalent radii and 0.7 Å of both atoms' shortest: none", "structure": {"cell_A": [[0.0, 5.504, 0.0], [-15.888, 0.0, 0.0], [0.0, 0.0, 56.0]], "symbols": "S Mo S S Mo S S Mo S S Mo S S Mo S S Mo S S Mo S S Mo S S Mo S S Mo S S Mo S S Mo S S Mo S S Mo S S Mo S S Mo S S Mo S S Mo S S Mo S S Mo S S Mo S S Mo S S Mo S S Mo S S Mo S S Mo S S Mo S S Mo S S Mo S S Mo S S Mo S S Mo S S Mo S S Mo S S Mo S S Mo S S Mo S S Mo S S Mo S S Mo S Al As Al As Al As Al As Al As Al As Al As Al As Al As Al As Al As Al As Al As Al As Al As Al As Al As Al As Al As Al As Al As Al As Al As Al As Al As Al As Al As Al As Al As Al As Al As Al As Al As Al As Al As Al As", "substrate_atoms": 120, "positions_from_the_learned_potential_A": [[-11.12, 0.93, 7.26], [-11.12, 2.76, 8.81], [-11.12, 0.93, 10.37], [-12.71, 0.0, 13.4], [-12.71, 1.83, 14.96], [-12.71, 0.0, 16.51], [-12.71, 1.83, 19.61], [-11.12, 0.92, 21.16], [-12.71, 1.83, 22.72], [-11.11, 0.9, 25.74], [-11.11, 2.74, 27.29], [-11.12, 0.91, 28.85], [-12.71, 3.68, 7.26], [-12.71, 0.01, 8.81], [-12.71, 3.68, 10.37], [-14.3, 2.75, 13.4], [-14.3, 4.59, 14.96], [-14.3, 2.75, 16.51], [-14.3, 4.59, 19.61], [-12.71, 3.67, 21.16], [-14.3, 4.59, 22.72], [-12.7, 3.66, 25.74], [-12.7, 5.49, 27.3], [-12.7, 3.66, 28.86], [-7.95, 0.93, 7.26], [-7.95, 2.76, 8.81], [-7.95, 0.93, 10.37], [-9.53, 0.0, 13.4], [-9.53, 1.83, 14.96], [-9.53, 0.0, 16.51], [-9.53, 1.83, 19.61], [-7.94, 0.92, 21.16], [-9.53, 1.83, 22.72], [-7.94, 0.89, 25.74], [-7.94, 2.73, 27.29], [-7.94, 0.9, 28.85], [-9.53, 3.68, 7.26], [-9.54, 0.01, 8.81], [-9.53, 3.68, 10.37], [-11.12, 2.75, 13.4], [-11.12, 4.59, 14.96], [-11.12, 2.75, 16.51], [-11.12, 4.59, 19.61], [-9.53, 3.67, 21.16], [-11.12, 4.59, 22.72], [-9.53, 3.66, 25.74], [-9.53, 5.49, 27.3], [-9.51, 3.64, 28.85], [-4.77, 0.93, 7.26], [-4.77, 2.76, 8.81], [-4.77, 0.93, 10.37], [-6.36, 0.0, 13.4], [-6.36, 1.83, 14.96], [-6.36, 0.0, 16.51], [-6.36, 1.83, 19.61], [-4.77, 0.92, 21.16], [-6.36, 1.83, 22.72], [-4.76, 0.9, 25.74], [-4.76, 2.73, 27.29], [-4.75, 0.9, 28.85], [-6.36, 3.68, 7.26], [-6.36, 0.01, 8.81], [-6.36, 3.68, 10.37], [-7.94, 2.75, 13.4], [-7.94, 4.59, 14.96], [-7.94, 2.75, 16.51], [-7.94, 4.59, 19.61], [-6.36, 3.67, 21.16], [-7.94, 4.59, 22.72], [-6.35, 3.65, 25.74], [-6.35, 5.48, 27.3], [-6.35, 3.64, 28.84], [-1.59, 0.93, 7.26], [-1.59, 2.76, 8.81], [-1.59, 0.93, 10.37], [-3.18, 0.0, 13.4], [-3.18, 1.83, 14.96], [-3.18, 0.0, 16.51], [-3.18, 1.83, 19.61], [-1.59, 0.92, 21.16], [-3.18, 1.83, 22.72], [-1.58, 0.91, 25.74], [-1.58, 2.74, 27.3], [-1.57, 0.92, 28.85], [-3.18, 3.68, 7.26], [-3.18, 0.01, 8.81], [-3.18, 3.68, 10.37], [-4.77, 2.75, 13.4], [-4.77, 4.59, 14.96], [-4.77, 2.75, 16.51], [-4.77, 4.59, 19.61], [-3.18, 3.67, 21.16], [-4.77, 4.59, 22.72], [-3.17, 3.66, 25.74], [-3.17, 5.49, 27.3], [-3.18, 3.65, 28.85], [-14.3, 0.93, 7.26], [-14.3, 2.76, 8.81], [-14.3, 0.93, 10.37], [-0.0, 0.0, 13.4], [-0.0, 1.83, 14.96], [-15.89, 0.0, 16.51], [-0.0, 1.83, 19.61], [-14.3, 0.92, 21.16], [-15.89, 1.83, 22.72], [-14.29, 0.91, 25.75], [-14.29, 2.75, 27.3], [-14.29, 0.92, 28.84], [-0.0, 3.68, 7.26], [-0.0, 0.01, 8.81], [-0.0, 3.68, 10.37], [-1.59, 2.75, 13.4], [-1.59, 4.59, 14.96], [-1.59, 2.75, 16.51], [-1.59, 4.59, 19.61], [-0.0, 3.67, 21.16], [-1.59, 4.59, 22.72], [-15.88, 3.66, 25.74], [-15.88, 5.49, 27.3], [-15.88, 3.66, 28.86], [-0.31, 0.76, 48.05], [-2.29, 5.11, 48.74], [-2.29, 3.96, 46.57], [-0.31, 2.55, 46.44], [-0.3, 1.18, 44.42], [-2.29, 5.27, 44.46], [-2.29, 3.95, 42.41], [-0.3, 2.55, 42.41], [-0.3, 1.2, 40.38], [-2.29, 5.3, 40.38], [-2.29, 3.95, 38.35], [-0.3, 2.55, 38.35], [-0.3, 1.18, 36.34], [-2.29, 5.28, 36.3], [-2.29, 3.97, 34.2], [-0.31, 2.56, 34.31], [-0.31, 0.78, 32.69], [-2.29, 5.11, 32.04], [-4.28, 0.76, 48.05], [-6.27, 5.11, 48.74], [-6.26, 3.96, 46.57], [-4.28, 2.55, 46.44], [-4.28, 1.18, 44.42], [-6.26, 5.27, 44.46], [-6.26, 3.95, 42.41], [-4.28, 2.55, 42.41], [-4.28, 1.2, 40.38], [-6.26, 5.3, 40.38], [-6.26, 3.95, 38.35], [-4.28, 2.55, 38.35], [-4.28, 1.18, 36.34], [-6.26, 5.28, 36.3], [-6.26, 3.97, 34.2], [-4.28, 2.56, 34.31], [-4.28, 0.78, 32.69], [-6.27, 5.12, 32.04], [-8.25, 0.76, 48.05], [-10.24, 5.11, 48.74], [-10.23, 3.96, 46.57], [-8.25, 2.55, 46.44], [-8.25, 1.18, 44.42], [-10.23, 5.27, 44.46], [-10.23, 3.95, 42.41], [-8.25, 2.55, 42.41], [-8.25, 1.2, 40.38], [-10.23, 5.3, 40.38], [-10.23, 3.95, 38.35], [-8.25, 2.55, 38.35], [-8.25, 1.18, 36.34], [-10.23, 5.28, 36.3], [-10.23, 3.97, 34.2], [-8.25, 2.56, 34.31], [-8.26, 0.78, 32.69], [-10.25, 5.11, 32.04], [-12.22, 0.76, 48.05], [-14.21, 5.11, 48.74], [-14.21, 3.96, 46.57], [-12.22, 2.55, 46.44], [-12.22, 1.18, 44.42], [-14.21, 5.27, 44.46], [-14.21, 3.95, 42.41], [-12.22, 2.55, 42.41], [-12.22, 1.2, 40.38], [-14.21, 5.3, 40.38], [-14.21, 3.95, 38.35], [-12.22, 2.55, 38.35], [-12.22, 1.18, 36.34], [-14.21, 5.28, 36.3], [-14.21, 3.97, 34.2], [-12.22, 2.56, 34.31], [-12.23, 0.78, 32.69], [-14.21, 5.1, 32.03]], "relaxed_positions_A": [[-11.12, 0.93, 7.26], [-11.12, 2.76, 8.81], [-11.12, 0.93, 10.37], [-12.71, 0.0, 13.4], [-12.71, 1.83, 14.96], [-12.71, 0.0, 16.51], [-12.71, 1.83, 19.61], [-11.12, 0.92, 21.16], [-12.71, 1.83, 22.72], [-11.11, 0.91, 25.76], [-11.11, 2.75, 27.3], [-11.12, 0.92, 28.86], [-12.71, 3.68, 7.26], [-12.71, 0.01, 8.81], [-12.71, 3.68, 10.37], [-14.3, 2.75, 13.4], [-14.3, 4.59, 14.96], [-14.3, 2.75, 16.51], [-14.3, 4.59, 19.61], [-12.71, 3.67, 21.16], [-14.3, 4.59, 22.72], [-12.7, 3.67, 25.75], [-12.7, 5.5, 27.31], [-12.7, 3.66, 28.87], [-7.95, 0.93, 7.26], [-7.95, 2.76, 8.81], [-7.95, 0.93, 10.37], [-9.53, 0.0, 13.4], [-9.53, 1.83, 14.96], [-9.53, 0.0, 16.51], [-9.53, 1.83, 19.61], [-7.94, 0.92, 21.16], [-9.53, 1.83, 22.72], [-7.94, 0.9, 25.76], [-7.94, 2.74, 27.3], [-7.94, 0.91, 28.87], [-9.53, 3.68, 7.26], [-9.54, 0.01, 8.81], [-9.53, 3.68, 10.37], [-11.12, 2.75, 13.4], [-11.12, 4.59, 14.96], [-11.12, 2.75, 16.51], [-11.12, 4.59, 19.61], [-9.53, 3.67, 21.16], [-11.12, 4.59, 22.72], [-9.52, 3.66, 25.75], [-9.53, 5.49, 27.32], [-9.52, 3.65, 28.86], [-4.77, 0.93, 7.26], [-4.77, 2.76, 8.81], [-4.77, 0.93, 10.37], [-6.36, 0.0, 13.4], [-6.36, 1.83, 14.96], [-6.36, 0.0, 16.51], [-6.36, 1.83, 19.61], [-4.77, 0.92, 21.16], [-6.36, 1.83, 22.72], [-4.76, 0.9, 25.76], [-4.76, 2.74, 27.3], [-4.75, 0.91, 28.87], [-6.36, 3.68, 7.26], [-6.36, 0.01, 8.81], [-6.36, 3.68, 10.37], [-7.94, 2.75, 13.4], [-7.94, 4.59, 14.96], [-7.94, 2.75, 16.51], [-7.94, 4.59, 19.61], [-6.36, 3.67, 21.16], [-7.94, 4.59, 22.72], [-6.35, 3.66, 25.75], [-6.35, 5.49, 27.32], [-6.35, 3.64, 28.86], [-1.59, 0.93, 7.26], [-1.59, 2.76, 8.81], [-1.59, 0.93, 10.37], [-3.18, 0.0, 13.4], [-3.18, 1.83, 14.96], [-3.18, 0.0, 16.51], [-3.18, 1.83, 19.61], [-1.59, 0.92, 21.16], [-3.18, 1.83, 22.72], [-1.58, 0.91, 25.76], [-1.58, 2.75, 27.3], [-1.58, 0.92, 28.86], [-3.18, 3.68, 7.26], [-3.18, 0.01, 8.81], [-3.18, 3.68, 10.37], [-4.77, 2.75, 13.4], [-4.77, 4.59, 14.96], [-4.77, 2.75, 16.51], [-4.77, 4.59, 19.61], [-3.18, 3.67, 21.16], [-4.77, 4.59, 22.72], [-3.17, 3.66, 25.75], [-3.17, 5.49, 27.32], [-3.17, 3.65, 28.86], [-14.3, 0.93, 7.26], [-14.3, 2.76, 8.81], [-14.3, 0.93, 10.37], [0.0, 0.0, 13.4], [0.0, 1.83, 14.96], [-15.89, 0.0, 16.51], [0.0, 1.83, 19.61], [-14.3, 0.92, 21.16], [-15.89, 1.83, 22.72], [-14.29, 0.91, 25.75], [-14.29, 2.75, 27.3], [-14.29, 0.92, 28.85], [-0.0, 3.68, 7.26], [-0.0, 0.01, 8.81], [-0.0, 3.68, 10.37], [-1.59, 2.75, 13.4], [-1.59, 4.59, 14.96], [-1.59, 2.75, 16.51], [-1.59, 4.59, 19.61], [0.0, 3.67, 21.16], [-1.59, 4.59, 22.72], [-15.88, 3.67, 25.75], [-15.88, 5.5, 27.31], [-15.88, 3.66, 28.87], [-0.31, 0.75, 48.07], [-2.3, 5.1, 48.76], [-2.29, 3.95, 46.59], [-0.31, 2.55, 46.46], [-0.31, 1.17, 44.44], [-2.29, 5.27, 44.49], [-2.29, 3.94, 42.43], [-0.31, 2.54, 42.43], [-0.31, 1.19, 40.4], [-2.29, 5.29, 40.4], [-2.29, 3.94, 38.37], [-0.31, 2.54, 38.37], [-0.31, 1.18, 36.36], [-2.29, 5.27, 36.31], [-2.3, 3.96, 34.22], [-0.31, 2.55, 34.32], [-0.31, 0.78, 32.7], [-2.29, 5.1, 32.04], [-4.28, 0.75, 48.07], [-6.27, 5.1, 48.76], [-6.27, 3.95, 46.59], [-4.28, 2.55, 46.46], [-4.28, 1.17, 44.44], [-6.26, 5.27, 44.49], [-6.26, 3.94, 42.43], [-4.28, 2.54, 42.43], [-4.28, 1.19, 40.4], [-6.26, 5.29, 40.4], [-6.26, 3.94, 38.37], [-4.28, 2.54, 38.37], [-4.28, 1.18, 36.35], [-6.27, 5.27, 36.31], [-6.27, 3.96, 34.22], [-4.28, 2.55, 34.32], [-4.28, 0.78, 32.69], [-6.27, 5.11, 32.05], [-8.25, 0.75, 48.07], [-10.24, 5.1, 48.76], [-10.24, 3.95, 46.59], [-8.25, 2.55, 46.46], [-8.25, 1.17, 44.44], [-10.24, 5.27, 44.49], [-10.24, 3.94, 42.43], [-8.25, 2.54, 42.43], [-8.25, 1.19, 40.4], [-10.24, 5.29, 40.4], [-10.24, 3.94, 38.37], [-8.25, 2.54, 38.37], [-8.25, 1.18, 36.35], [-10.24, 5.27, 36.31], [-10.24, 3.96, 34.22], [-8.25, 2.55, 34.32], [-8.26, 0.78, 32.69], [-10.25, 5.11, 32.04], [-12.23, 0.75, 48.07], [-14.21, 5.1, 48.76], [-14.21, 3.95, 46.59], [-12.22, 2.55, 46.46], [-12.22, 1.17, 44.44], [-14.21, 5.27, 44.49], [-14.21, 3.94, 42.43], [-12.22, 2.54, 42.43], [-12.22, 1.19, 40.4], [-14.21, 5.29, 40.4], [-14.21, 3.94, 38.37], [-12.22, 2.54, 38.37], [-12.22, 1.18, 36.36], [-14.21, 5.27, 36.31], [-14.21, 3.96, 34.22], [-12.22, 2.55, 34.32], [-12.23, 0.78, 32.69], [-14.21, 5.1, 32.04]], "largest_force_eV_per_A": 0.025}, "run_times": ["structure search with the learned potential PET-MAD and D3 (192 atoms): 195 s on 16 vCPUs (AMD EPYC).", "r²SCAN+rVV10 potentials and edges of a bulk crystal in our DFT code, 2 runs (2 to 3 atoms): 4 to 9 s each on 16 vCPUs (AMD EPYC).", "HSE06 band edges of a bulk crystal in our DFT code, 2 runs (2 to 3 atoms): 6 to 17 s each on 16 vCPUs (AMD EPYC).", "r²SCAN+rVV10 relaxation of a slab in our DFT code, 3 runs (72 to 192 atoms): 71 to 423 s each on 16 vCPUs (AMD EPYC, Intel Xeon).", "r²SCAN+rVV10 single point of a slab in our DFT code, 3 runs (72 to 192 atoms): 33 to 248 s each on 16 vCPUs (AMD EPYC)."]}